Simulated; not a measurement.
{"formula": "MnTi3Te6", "space_group": "R-3", "property": "plasma frequency and Fermi velocity", "method": {"name": "r²SCAN", "program": "The DFT code and BoltzTraP2 26.3.1", "known_error": "In our tests on 28 metals, its plasma frequencies missed the measured ones by 13% in the median and were mostly too high, most of all in the magnets Fe and FeSn, at 1.7 and 2.6 times the measured."}, "notes": ["BoltzTraP2 interpolated the bands from 432 irreducible k-points. The sums over the Fermi surface are at 300 K, without spin–orbit coupling. The plasma frequency is Drude's, unscreened. All electrons are taken to have one mean free path λ, which isn't calculated. Correlations that make electrons heavier are left out.", "These are the figures of the magnetic order that is given, and can change much with that order.", "The remaining notes are on the crystal's structure and ground state.", "r²SCAN can give a metal moments that are too large, or that the real one lacks, and can choose the wrong order."], "values": {"plasma_frequency_eV": 1.84, "rms_fermi_velocity_1e5_m_per_s": 2.67, "resistivity_times_mean_free_path_1e-16_ohm_m2": 43.3, "lowest_plasma_frequency_eV": 0.66, "highest_plasma_frequency_eV": 2.2, "resistivity_times_mean_free_path_along_best_axis_1e-16_ohm_m2": 30.6, "resistivity_times_mean_free_path_along_worst_axis_1e-16_ohm_m2": 252, "spin_polarisation_of_current_percent": -40}, "structure": {"cell": {"a": 6.757, "c": 19.959}, "sites": [["Mn", "3a", 0, 0, 0], ["Ti", "3b", 0, 0, 0.5], ["Ti", "6c", 0, 0, 0.1646], ["Te", "18f", 0.0011, 0.3406, 0.9166]], "relaxed_in": "r²SCAN", "starting_structure": "a guess, made by putting other elements into a known structure and scaling its cell"}, "ground_state": {"method": "r²SCAN", "program": "dft", "energy_above_hull_meV_per_atom": 12, "magnetic_order": "ferrimagnetic"}, "notes_on_the_results": {"notes": ["The plasma frequency is 2.20 eV in the ab plane and 0.66 along c, with a root mean square of 1.84.", "The resistivity times λ is 30.6 × 10⁻¹⁶ Ω m² in the ab plane and 252 along c, with a harmonic mean of 43.3.", "The mean plasma frequency is 1.01 eV for the majority spin and 1.54 eV for the minority spin, which add in squares. In these sums the two spins have 0.03 and 0.44 states per eV and atom, with root-mean-square velocities of 5.51 and 2.32 × 10⁵ m/s. With one relaxation time, the current's spin polarisation is 40%, in favour of the minority spin."]}, "run_times": {"this_property": ["r²SCAN single point with band energies, 5 runs (10 atoms, 8×8×8 k-mesh, spin-polarised): from 35 s (bands at 56 k-points) to 53 s (bands at 432 k-points) on 16 vCPUs (AMD EPYC), summing to 3.6 min.", "BoltzTraP2, band interpolation and Boltzmann transport, 3 runs (10 atoms): from 7 s (14 bands, 56 irreducible k-points) to 8 s (15 bands, 432 irreducible k-points) on 4 vCPUs (AMD EPYC), summing to 22 s.", "Together these used 59 vCPU-minutes."]}}